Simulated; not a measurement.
{"formula": "La5CoSn2", "space_group": "Pbam", "property": "altermagnetism and spin splitting", "method": {"name": "r²SCAN", "program": "dft", "known_error": "Its classing of a given order agreed with a second analysis for all 137 antiferromagnets in our tests, so it is as sure as the calculated order and structure."}, "notes": ["The values leave out spin–orbit coupling.", "The remaining notes are on the crystal's structure and ground state.", "r²SCAN can give a metal moments that are too large, or that the real one lacks, and can choose the wrong order."], "values": {"is_altermagnet": false, "largest_spin_moment_within_a_sphere_μB": 0.58, "best_other_order_less_best_altermagnet_meV_per_magnetic_atom": -14}, "structure": {"cell": {"a": 8.409, "b": 12.485, "c": 4.838}, "sites": [["La", "2a", 0, 0, 0], ["La", "4g", 0.1163, 0.3116, 0], ["La", "4h", 0.194, 0.5661, 0.5], ["Co", "2c", 0, 0.5, 0], ["Sn", "4h", 0.089, 0.8287, 0.5]], "relaxed_in": "r²SCAN", "starting_structure": "a guess, made by putting other elements into another crystal's structure, and relaxing or resizing it with learned potentials"}, "ground_state": {"method": "r²SCAN", "program": "dft", "energy_above_hull_meV_per_atom": 0, "magnetic_order": "antiferromagnetic"}, "notes_on_the_results": {"notes": ["In the calculated order, spins are parallel out to 4.84 Å, and opposed in half of the Co–Co pairs at 7.53 Å and in all at 8.41 Å. The real crystal's pattern can be another.", "It isn't an altermagnet, since a translation takes one spin's atoms to the other's, which makes the two spins' bands the same at every k-point. Of the orders that were searched, the best altermagnet lies 14 meV per Co higher."]}}